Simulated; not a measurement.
{"series": "Al3V (D022) with any excess held in solution", "what_changes": "the composition", "about": "These values are gathered from the members' own records, and the series may have further members that aren't given here. A pair of members is compared in the methods that have both. The methods disagree on it if two put it in opposite orders, each by more than any stated margin, and it's otherwise too close to tell if one is within that margin. Signs are counted likewise. A percentage is null where the mean size is within the margin. Agreement between methods doesn't show that they're right.", "quantities": [{"quantity": "the activation energy for carrying Al through the bulk, in the direction where it's least, in eV", "methods_and_checks": ["Plane-wave DFT, on the structures of each member's meta-GGA, which began from a learned potential's search. PBEsol and RPBE are single points. An activation energy is the slope of the net transport's Arrhenius plot at 300 °C, with dilute defects in equilibrium, and includes their formation. In a compound a tracer's can be lower. This method missed its lab check. The main method differed from the measured values of 12 energies of vacancies' formation and migration by 12% on average; 5 elements' activation energies of self-diffusion by 3% on average; 5 elements' diffusion coefficients at high temperatures by a factor of 6.9 on average (all too low); 7 tracers' activation energies in compounds by 27% on average (5 too high); and 4 tracers' diffusion coefficients in compounds by a factor of 110 on average (all too low). Those are in Al, Co, Cu, Mo, MoSi2, Ni2Si, Ni3Al, NiAl, TiAl and W, and we found no firm value for Ru, Rh or Ir. Only the compounds' tracers were outside our limits. Compounds were taken as exactly stoichiometric, though a slight excess of one element can move their energies by more than these misses."], "members": [{"member": "0.2 at.% more V", "note": "For the V antisite with a vacancy: The search found other magnetic states, lower by up to 0.34 eV in r²SCAN and 0.10 eV in RPBE. Their energies are used, but their structures weren't relaxed again. r²SCAN tends to overstate metals' magnetism.", "r²SCAN": 2.41, "PBEsol": 2.17, "RPBE": 2.02}, {"member": "stoichiometric", "note": "For the V antisite with a vacancy: The search found other magnetic states, lower by up to 0.34 eV in r²SCAN and 0.10 eV in RPBE. Their energies are used, but their structures weren't relaxed again. r²SCAN tends to overstate metals' magnetism.", "r²SCAN": 2.75, "PBEsol": 2.49, "RPBE": 2.32}, {"member": "0.2 at.% more Al", "note": "For the V vacancy: The search found other magnetic states, lower by up to 0.23 eV in r²SCAN and 0.09 eV in RPBE. Their energies are used, but their structures weren't relaxed again. r²SCAN tends to overstate metals' magnetism. For the divacancy: The search found other magnetic states, lower by up to 0.46 eV in r²SCAN, 0.12 eV in PBEsol and 0.20 eV in RPBE. Their energies are used, but their structures weren't relaxed again. r²SCAN tends to overstate metals' magnetism.", "r²SCAN": 3.21, "PBEsol": 2.91, "RPBE": 2.71}], "agreement": {"margin": 0.05, "all methods": {"on_each_member's_sign": {"agree": 3, "disagree": 0}, "on_each_pair's_order": {"agree": 3, "disagree": 0}}, "PBEsol against r²SCAN": {"on_each_member's_sign": {"agree": 3, "disagree": 0}, "on_each_pair's_order": {"agree": 3, "disagree": 0}, "mean_difference": -0.267, "mean_absolute_difference_as_percent_of_the_mean_size": 9.6, "mean_absolute_difference_in_changes_between_members_as_percent_of_their_mean_size": 7.5}, "RPBE against r²SCAN": {"on_each_member's_sign": {"agree": 3, "disagree": 0}, "on_each_pair's_order": {"agree": 3, "disagree": 0}, "mean_difference": -0.44, "mean_absolute_difference_as_percent_of_the_mean_size": 15.8, "mean_absolute_difference_in_changes_between_members_as_percent_of_their_mean_size": 13.7}}}, {"quantity": "the activation energy for carrying V through the bulk, in the direction where it's least, in eV", "methods_and_checks": ["Plane-wave DFT, on the structures of each member's meta-GGA, which began from a learned potential's search. PBEsol and RPBE are single points. An activation energy is the slope of the net transport's Arrhenius plot at 300 °C, with dilute defects in equilibrium, and includes their formation. In a compound a tracer's can be lower. This method missed its lab check. The main method differed from the measured values of 12 energies of vacancies' formation and migration by 12% on average; 5 elements' activation energies of self-diffusion by 3% on average; 5 elements' diffusion coefficients at high temperatures by a factor of 6.9 on average (all too low); 7 tracers' activation energies in compounds by 27% on average (5 too high); and 4 tracers' diffusion coefficients in compounds by a factor of 110 on average (all too low). Those are in Al, Co, Cu, Mo, MoSi2, Ni2Si, Ni3Al, NiAl, TiAl and W, and we found no firm value for Ru, Rh or Ir. Only the compounds' tracers were outside our limits. Compounds were taken as exactly stoichiometric, though a slight excess of one element can move their energies by more than these misses."], "members": [{"member": "0.2 at.% more V", "note": "For the V antisite with a vacancy: The search found other magnetic states, lower by up to 0.34 eV in r²SCAN and 0.10 eV in RPBE. Their energies are used, but their structures weren't relaxed again. r²SCAN tends to overstate metals' magnetism.", "r²SCAN": 2.5, "PBEsol": 2.29, "RPBE": 2.14}, {"member": "stoichiometric", "note": "For the V antisite with a vacancy: The search found other magnetic states, lower by up to 0.34 eV in r²SCAN and 0.10 eV in RPBE. Their energies are used, but their structures weren't relaxed again. r²SCAN tends to overstate metals' magnetism.", "r²SCAN": 4.21, "PBEsol": 3.87, "RPBE": 3.61}, {"member": "0.2 at.% more Al", "note": "For the V vacancy: The search found other magnetic states, lower by up to 0.23 eV in r²SCAN and 0.09 eV in RPBE. Their energies are used, but their structures weren't relaxed again. r²SCAN tends to overstate metals' magnetism. For the divacancy: The search found other magnetic states, lower by up to 0.46 eV in r²SCAN, 0.12 eV in PBEsol and 0.20 eV in RPBE. Their energies are used, but their structures weren't relaxed again. r²SCAN tends to overstate metals' magnetism.", "r²SCAN": 3.77, "PBEsol": 3.7, "RPBE": 3.47}], "agreement": {"margin": 0.05, "all methods": {"on_each_member's_sign": {"agree": 3, "disagree": 0}, "on_each_pair's_order": {"agree": 3, "disagree": 0}}, "PBEsol against r²SCAN": {"on_each_member's_sign": {"agree": 3, "disagree": 0}, "on_each_pair's_order": {"agree": 3, "disagree": 0}, "mean_difference": -0.207, "mean_absolute_difference_as_percent_of_the_mean_size": 5.9, "mean_absolute_difference_in_changes_between_members_as_percent_of_their_mean_size": 15.8}, "RPBE against r²SCAN": {"on_each_member's_sign": {"agree": 3, "disagree": 0}, "on_each_pair's_order": {"agree": 3, "disagree": 0}, "mean_difference": -0.42, "mean_absolute_difference_as_percent_of_the_mean_size": 12.0, "mean_absolute_difference_in_changes_between_members_as_percent_of_their_mean_size": 17.5}}}, {"quantity": "the activation energy for carrying whole formula units through the bulk, in the direction where it's least, in eV", "methods_and_checks": ["Plane-wave DFT, on the structures of each member's meta-GGA, which began from a learned potential's search. PBEsol and RPBE are single points. An activation energy is the slope of the net transport's Arrhenius plot at 300 °C, with dilute defects in equilibrium, and includes their formation. In a compound a tracer's can be lower. This method missed its lab check. The main method differed from the measured values of 12 energies of vacancies' formation and migration by 12% on average; 5 elements' activation energies of self-diffusion by 3% on average; 5 elements' diffusion coefficients at high temperatures by a factor of 6.9 on average (all too low); 7 tracers' activation energies in compounds by 27% on average (5 too high); and 4 tracers' diffusion coefficients in compounds by a factor of 110 on average (all too low). Those are in Al, Co, Cu, Mo, MoSi2, Ni2Si, Ni3Al, NiAl, TiAl and W, and we found no firm value for Ru, Rh or Ir. Only the compounds' tracers were outside our limits. Compounds were taken as exactly stoichiometric, though a slight excess of one element can move their energies by more than these misses."], "members": [{"member": "0.2 at.% more V", "note": "For the V antisite with a vacancy: The search found other magnetic states, lower by up to 0.34 eV in r²SCAN and 0.10 eV in RPBE. Their energies are used, but their structures weren't relaxed again. r²SCAN tends to overstate metals' magnetism.", "r²SCAN": 2.5, "PBEsol": 2.29, "RPBE": 2.14}, {"member": "stoichiometric", "note": "For the V antisite with a vacancy: The search found other magnetic states, lower by up to 0.34 eV in r²SCAN and 0.10 eV in RPBE. Their energies are used, but their structures weren't relaxed again. r²SCAN tends to overstate metals' magnetism.", "r²SCAN": 4.21, "PBEsol": 3.87, "RPBE": 3.61}, {"member": "0.2 at.% more Al", "note": "For the V vacancy: The search found other magnetic states, lower by up to 0.23 eV in r²SCAN and 0.09 eV in RPBE. Their energies are used, but their structures weren't relaxed again. r²SCAN tends to overstate metals' magnetism. For the divacancy: The search found other magnetic states, lower by up to 0.46 eV in r²SCAN, 0.12 eV in PBEsol and 0.20 eV in RPBE. Their energies are used, but their structures weren't relaxed again. r²SCAN tends to overstate metals' magnetism.", "r²SCAN": 3.77, "PBEsol": 3.7, "RPBE": 3.47}], "agreement": {"margin": 0.05, "all methods": {"on_each_member's_sign": {"agree": 3, "disagree": 0}, "on_each_pair's_order": {"agree": 3, "disagree": 0}}, "PBEsol against r²SCAN": {"on_each_member's_sign": {"agree": 3, "disagree": 0}, "on_each_pair's_order": {"agree": 3, "disagree": 0}, "mean_difference": -0.207, "mean_absolute_difference_as_percent_of_the_mean_size": 5.9, "mean_absolute_difference_in_changes_between_members_as_percent_of_their_mean_size": 15.8}, "RPBE against r²SCAN": {"on_each_member's_sign": {"agree": 3, "disagree": 0}, "on_each_pair's_order": {"agree": 3, "disagree": 0}, "mean_difference": -0.42, "mean_absolute_difference_as_percent_of_the_mean_size": 12.0, "mean_absolute_difference_in_changes_between_members_as_percent_of_their_mean_size": 17.5}}}]}